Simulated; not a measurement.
{"series": "Ar in conducting carbides, at vacancies", "what_changes": "the host", "about": "These values are gathered from the members' own records, and the series may have further members that aren't given here. A pair of members is compared in the methods that have both. The methods disagree on it if two put it in opposite orders, each by more than any stated margin, and it's otherwise too close to tell if one is within that margin. Signs are counted likewise. A percentage is null where the mean size is within the margin. Agreement between methods doesn't show that they're right.", "quantities": [{"quantity": "the static solution energy from the guest's element, with the removed atom going to its own pure element, in eV", "methods_and_checks": ["The guest's element is taken as Ar gas. Calculated in VASP, in an ideal crystal, at r²SCAN's structures, which began from learned potentials' searches. The other methods are single points. We found no sound measurement for this sort of guest and host, so these values are unchecked."], "members": [{"member": "TiC (C site)", "note": "In the lowest interstitial at least one of the host's atoms has left its own site, which may take a high barrier. The values assume that such an atom stays near, though it may go off altogether and leave the guest with a vacancy. Its own record lists a doubt.", "r²SCAN": 6.21, "r²SCAN+rVV10": 6.1, "PBEsol": 5.97, "RPBE": 6.55}, {"member": "TiC (Ti site)", "note": "In the lowest interstitial at least one of the host's atoms has left its own site, which may take a high barrier. The values assume that such an atom stays near, though it may go off altogether and leave the guest with a vacancy. That vacancy isn't a plain one: when alone a host atom leaves its site, and with the guest a host atom leaves its site. Its own record lists a doubt.", "r²SCAN": 11.23, "r²SCAN+rVV10": 11.2, "PBEsol": 10.72, "RPBE": 10.96}, {"member": "Ti₂AlC (Al site)", "r²SCAN": 5.18, "r²SCAN+rVV10": 5.07, "PBEsol": 4.84, "RPBE": 5.3}, {"member": "Ti₂AlC (C site)", "r²SCAN": 8.81, "r²SCAN+rVV10": 8.6, "PBEsol": 8.01, "RPBE": 9.0}, {"member": "Ti₂AlC (Ti site)", "note": "That vacancy isn't a plain one: when alone a host atom takes another element's site, and with the guest a host atom takes another element's site.", "r²SCAN": 6.53, "r²SCAN+rVV10": 6.44, "PBEsol": 6.22, "RPBE": 6.63}, {"member": "TaC (C site)", "note": "Its own record lists a doubt.", "r²SCAN": 9.77, "r²SCAN+rVV10": 9.66, "PBEsol": 9.47, "RPBE": 10.09}, {"member": "TaC (Ta site)", "note": "Its own record lists a doubt.", "r²SCAN": 11.53, "r²SCAN+rVV10": 11.45, "PBEsol": 11.7, "RPBE": 11.67}, {"member": "WC (C site)", "note": "Its own record lists a doubt.", "r²SCAN": 11.25, "r²SCAN+rVV10": 11.06, "PBEsol": 10.7, "RPBE": 11.69}, {"member": "WC (W site)", "note": "Its own record lists a doubt.", "r²SCAN": 14.01, "r²SCAN+rVV10": 13.93, "PBEsol": 13.55, "RPBE": 13.84}], "agreement": {"margin": 0.03, "all methods": {"on_each_member's_sign": {"agree": 9, "disagree": 0}, "on_each_pair's_order": {"agree": 34, "disagree": 1, "too_close_to_tell": 1}}, "r²SCAN+rVV10 against r²SCAN": {"on_each_member's_sign": {"agree": 9, "disagree": 0}, "on_each_pair's_order": {"agree": 35, "disagree": 0, "too_close_to_tell": 1}, "mean_difference": -0.112, "mean_absolute_difference_as_percent_of_the_mean_size": 1.2, "mean_absolute_difference_in_changes_between_members_as_percent_of_their_mean_size": 1.8}, "PBEsol against r²SCAN": {"on_each_member's_sign": {"agree": 9, "disagree": 0}, "on_each_pair's_order": {"agree": 35, "disagree": 0, "too_close_to_tell": 1}, "mean_difference": -0.371, "mean_absolute_difference_as_percent_of_the_mean_size": 4.4, "mean_absolute_difference_in_changes_between_members_as_percent_of_their_mean_size": 8.5}, "RPBE against r²SCAN": {"on_each_member's_sign": {"agree": 9, "disagree": 0}, "on_each_pair's_order": {"agree": 34, "disagree": 0, "too_close_to_tell": 2}, "mean_difference": 0.134, "mean_absolute_difference_as_percent_of_the_mean_size": 2.5, "mean_absolute_difference_in_changes_between_members_as_percent_of_their_mean_size": 7.7}}}, {"quantity": "the static binding energy of an interstitial guest to the vacancy, positive where they attract, in eV", "methods_and_checks": ["Calculated in VASP, in an ideal crystal, at r²SCAN's structures, which began from learned potentials' searches. The other methods are single points. We found no sound measurement for this sort of guest and host, so these values are unchecked."], "members": [{"member": "TiC (C site)", "note": "In the lowest interstitial at least one of the host's atoms has left its own site, which may take a high barrier. The values assume that such an atom stays near, though it may go off altogether and leave the guest with a vacancy. Its own record lists a doubt.", "r²SCAN": 4.03, "r²SCAN+rVV10": 4.16, "PBEsol": 3.56, "RPBE": 3.35}, {"member": "TiC (Ti site)", "note": "In the lowest interstitial at least one of the host's atoms has left its own site, which may take a high barrier. The values assume that such an atom stays near, though it may go off altogether and leave the guest with a vacancy. That vacancy isn't a plain one: when alone a host atom leaves its site, and with the guest a host atom leaves its site. Its own record lists a doubt.", "r²SCAN": 4.66, "r²SCAN+rVV10": 4.83, "PBEsol": 3.92, "RPBE": 3.74}, {"member": "Ti₂AlC (Al site)", "r²SCAN": 3.69, "r²SCAN+rVV10": 3.76, "PBEsol": 3.68, "RPBE": 3.56}, {"member": "Ti₂AlC (C site)", "r²SCAN": 0.39, "r²SCAN+rVV10": 0.46, "PBEsol": 0.65, "RPBE": 0.1}, {"member": "Ti₂AlC (Ti site)", "note": "That vacancy isn't a plain one: when alone a host atom takes another element's site, and with the guest a host atom takes another element's site.", "r²SCAN": 3.82, "r²SCAN+rVV10": 3.89, "PBEsol": 3.78, "RPBE": 3.67}, {"member": "TaC (C site)", "note": "Its own record lists a doubt.", "r²SCAN": 4.96, "r²SCAN+rVV10": 5.06, "PBEsol": 4.85, "RPBE": 4.67}, {"member": "TaC (Ta site)", "note": "Its own record lists a doubt.", "r²SCAN": 6.01, "r²SCAN+rVV10": 6.23, "PBEsol": 6.35, "RPBE": 6.05}, {"member": "WC (C site)", "note": "Its own record lists a doubt.", "r²SCAN": 7.9, "r²SCAN+rVV10": 8.0, "PBEsol": 7.52, "RPBE": 7.26}, {"member": "WC (W site)", "note": "Its own record lists a doubt.", "r²SCAN": 9.01, "r²SCAN+rVV10": 9.14, "PBEsol": 8.77, "RPBE": 8.77}], "agreement": {"margin": 0.03, "all methods": {"on_each_member's_sign": {"agree": 9, "disagree": 0}, "on_each_pair's_order": {"agree": 34, "disagree": 2}}, "r²SCAN+rVV10 against r²SCAN": {"on_each_member's_sign": {"agree": 9, "disagree": 0}, "on_each_pair's_order": {"agree": 36, "disagree": 0}, "mean_difference": 0.118, "mean_absolute_difference_as_percent_of_the_mean_size": 2.4, "mean_absolute_difference_in_changes_between_members_as_percent_of_their_mean_size": 2.0}, "PBEsol against r²SCAN": {"on_each_member's_sign": {"agree": 9, "disagree": 0}, "on_each_pair's_order": {"agree": 34, "disagree": 2}, "mean_difference": -0.154, "mean_absolute_difference_as_percent_of_the_mean_size": 5.8, "mean_absolute_difference_in_changes_between_members_as_percent_of_their_mean_size": 14.2}, "RPBE against r²SCAN": {"on_each_member's_sign": {"agree": 9, "disagree": 0}, "on_each_pair's_order": {"agree": 34, "disagree": 2}, "mean_difference": -0.367, "mean_absolute_difference_as_percent_of_the_mean_size": 7.6, "mean_absolute_difference_in_changes_between_members_as_percent_of_their_mean_size": 12.4}}}]}